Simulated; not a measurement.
{"title": "Mg dissolved in TiC", "series": ["Guests in TiC, between the sites", "Guests in TiC, on the Ti site", "Mg in conducting carbides, between the sites", "Mg in conducting carbides, on a metal's site"], "method": "Plane-wave PAW DFT in our DFT code, in a neutral periodic cell of the ideal crystal, of fixed size, at 0 K, with no zero-point energy or spin–orbit coupling. The learned potential PET-OMat-S 1.0 proposed starting structures, and gives none of the values. r²SCAN relaxed them with quicker settings: a 2×2×2 k-mesh, a smearing of 0.2 eV, coarser grids, larger cores for a host's late metals, and plane waves that fade out around 390 eV. r²SCAN's energies are single points at those structures, on a 6×6×6 mesh (interpolated from a coarser one) with that cutoff at 390 eV and a search for lower electronic and magnetic states, and are extrapolated from a smearing of 0.1 eV to none. PBEsol, RPBE and optB86b-vdW gave single points on the coarse mesh, with spin only where r²SCAN has moments and with those structures stretched to each one's own lattice, and take r²SCAN's correction for the mesh.", "definitions": "A solution energy is that of putting one guest atom in the crystal, and is positive where that costs energy. The guest comes from hexagonal close-packed Mg. A removed host atom goes to a reservoir at either of two limits. Each is where the host meets that pure element (hexagonal close-packed Ti; diamond) or, if that comes first, where the other element's vacancies cost nothing. Each method has its own limits, which are named as in r²SCAN. These are outer bounds, which ignore antisites, the host's other compounds and any that the guest would form. A relaxation volume is by how much the defect would swell a free crystal, from the cell's pressure. The strain energy is roughly what that swelling would take off the solution energy, and hasn't been taken off. A route's highest saddle includes the making of any vacancy, and so is its activation energy in equilibrium, along its easiest direction. Routes and sites that aren't listed aren't compared, and may be lower.", "known_errors": "These solution energies haven't been checked against measurements. Interstitials' barriers in compounds haven't been checked against measurements. In tests, a final mesh 1.6 times as dense moved 9 solution energies by 0.03 eV on average (0.9% of their size, and 0.06 eV at most). Cells of twice the size moved 15 solution energies by 0.05 eV on average (1.4% of their size, and 0.19 eV at most). VASP in our DFT code's place moved 9 solution energies by 0.01 eV on average (0.3% of their size, and 0.03 eV at most).", "host": {"name": "TiC", "structure": "rock salt", "space_group": "Fm-3m (225)", "r²SCAN lattice constants, Å": [4.328, 4.328, 4.328], "r²SCAN bulk modulus, GPa": 263, "supercell": "128 sites, at least 12.24 Å from their images", "formation energy, eV per atom": {"r²SCAN": -1.04, "PBEsol": -0.93, "RPBE": -0.88, "optB86b-vdW": -0.97}, "r²SCAN mean Bader charges, e": {"Ti": 1.79, "C": -1.79}, "r²SCAN chemical potentials, in eV from the pure elements'": {"Ti-rich (where C vacancies cost nothing)": {"Ti": -1.29, "C": -0.8}, "C-rich": {"Ti": -2.09, "C": 0.0}}}, "sites": {"on the Ti site": {"solution energy, eV": {"against pure Ti": {"r²SCAN": 4.67, "PBEsol": 4.84, "RPBE": 4.48, "optB86b-vdW": 4.6}, "Ti-rich (where C vacancies cost nothing)": {"r²SCAN": 3.39, "PBEsol": 3.65, "RPBE": 3.22, "optB86b-vdW": 3.53}, "C-rich": {"r²SCAN": 2.58, "PBEsol": 2.98, "RPBE": 2.72, "optB86b-vdW": 2.67}}, "agreement": "r²SCAN, PBEsol, RPBE and optB86b-vdW put its value against pure Ti from 4.48 to 4.84 eV, a spread of 8% of r²SCAN's value.", "in r²SCAN": {"guest's nearest atoms' distances, Å": {"C": [2.24, 2.24, 2.24, 2.24, 2.24, 2.24]}, "guest's Bader charge, e": 1.69, "guest's Bader volume, Å³": 4.5, "guest's moment, μB": 0.0, "relaxation volume, Å³": 2.6, "those distances in the perfect crystal, Å": {"C": [2.16, 2.16, 2.16, 2.16, 2.16, 2.16]}, "guest's distance from the site, Å": 0.0, "largest move of a host atom, Å": 0.07, "strain energy of the fixed cell, eV": 0.0, "atoms around the guest (x y z from it, Å)": "C 0.00 2.24 0.00; C 2.24 0.00 0.00; C 0.00 -2.24 0.00; C 0.00 0.00 -2.24; C -2.24 0.00 0.00; C 0.00 0.00 2.24; Ti 2.16 2.16 0.00; Ti -2.16 0.00 -2.16; Ti -2.16 -2.16 0.00; Ti 0.00 -2.16 -2.16; Ti 0.00 2.16 2.16; Ti 2.16 0.00 2.16; Ti 0.00 2.16 -2.16; Ti 2.16 -2.16 0.00; Ti -2.16 2.16 0.00; Ti 0.00 -2.16 2.16; Ti -2.16 0.00 2.16; Ti 2.16 0.00 -2.16"}}, "added, as an interstitial": {"solution energy, eV": {"r²SCAN": 7.65, "PBEsol": 7.1, "RPBE": 7.02, "optB86b-vdW": 7.29}, "agreement": "r²SCAN, PBEsol, RPBE and optB86b-vdW put it from 7.02 to 7.65 eV, a spread of 8% of r²SCAN's value.", "in r²SCAN": {"form": "The guest is on a site of C, 0.23 Å from its centre. An atom of C (2.1 Å from the guest) lies off the sites, 1.49 Å from an atom of C.", "guest's nearest atoms' distances, Å": {"C": [2.12], "Ti": [2.34, 2.35, 2.47, 2.49, 2.53, 2.54]}, "guest's Bader charge, e": 1.23, "guest's Bader volume, Å³": 6.6, "guest's moment, μB": 0.0, "relaxation volume, Å³": 19.1, "atoms around the guest (x y z from it, Å)": "C 1.16 -1.35 -1.14; Ti -2.33 0.10 -0.14; Ti 0.17 0.10 2.35; Ti -0.01 -2.47 0.04; Ti 0.17 2.48 -0.15; Ti 0.22 0.15 -2.52; Ti 2.53 0.15 -0.19; C -1.99 0.09 2.01; C -2.03 -2.07 -0.12; C 0.15 -2.07 2.06; C 0.29 -2.03 -2.15; C 2.17 -2.03 -0.27; C -2.00 2.24 -0.14; C -1.98 0.08 -2.27; C 0.16 2.24 2.02; C 2.30 0.08 2.00; C 0.17 2.25 -2.30; C 2.32 2.25 -0.15; C 2.43 0.15 -2.41", "strain energy of the fixed cell, eV": 0.23}}}, "compared": {"Ti-rich (where C vacancies cost nothing)": {"lowest of these sites": {"r²SCAN": "Ti site", "PBEsol": "Ti site", "RPBE": "Ti site", "optB86b-vdW": "Ti site"}, "each route's highest saddle over the guest on its lowest site, eV": {"as an interstitial": {"r²SCAN": 6.19, "PBEsol": 6.15, "RPBE": 6.18, "optB86b-vdW": 6.02}}}, "C-rich": {"lowest of these sites": {"r²SCAN": "Ti site", "PBEsol": "Ti site", "RPBE": "Ti site", "optB86b-vdW": "Ti site"}, "each route's highest saddle over the guest on its lowest site, eV": {"as an interstitial": {"r²SCAN": 6.99, "PBEsol": 6.82, "RPBE": 6.68, "optB86b-vdW": 6.88}}}}, "run_times": ["r²SCAN relaxation of the perfect supercell, in our DFT code (128 atoms): 61 s on 16 vCPUs (AMD EPYC).", "r²SCAN single points at the full cutoff, on the fine mesh with a search for lower electronic states, and on the coarse mesh, in our DFT code, 5 runs (128 to 129 atoms): 287 to 887 s each on 32 vCPUs (AMD EPYC, Intel Xeon).", "single points in PBEsol, RPBE, optB86b-vdW, in our DFT code, 3 runs (128 to 129 atoms): 114 to 300 s each on 8 vCPUs (AMD EPYC, Intel Xeon).", "relaxations of a reference crystal or molecule in each functional, in our DFT code, 8 runs (2 to 8 atoms): 4 to 13 s each on 8 vCPUs (AMD EPYC).", "a search for single sites' forms with the learned potential PET-OMat-S 1.0, which only proposes structures (128 atoms): 60 s on 4 vCPUs (Intel Xeon).", "r²SCAN relaxations of one site, in our DFT code (128 atoms): 77 s on 8 vCPUs (AMD EPYC).", "a search for forms and paths with the learned potential PET-OMat-S 1.0, which only proposes structures (129 atoms): 896 s on 8 vCPUs (Intel Xeon).", "a stretch of the search for the lowest path, which is many r²SCAN relaxations and elastic bands, in our DFT code (129 atoms): 1,228 s on 16 vCPUs (Intel Xeon)."]}